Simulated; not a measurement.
{"series": "On CoCl₂(10-14) with one added CoCl₂ unit, one Co atom takes one PEt₃ after another", "what_changes": "their number", "about": "These values are gathered from the members' own records, and the series may have further members that aren't given here. A pair of members is compared in the methods that have both. The methods disagree on it if two put it in opposite orders, each by more than any stated margin, and it's otherwise too close to tell if one is within that margin. Signs are counted likewise. A percentage is null where the mean size is within the margin. Agreement between methods doesn't show that they're right.", "quantities": [{"quantity": "the energy to take up the last ligand, in eV", "methods_and_checks": ["A model of a step in thermal atomic layer etching. Materials and reagents are varied systematically, so this pair needn't be a known or workable etch. Each value is the energy of its equation's right side less the left, so a large positive one is a very unfavourable step. What isn't in square brackets is a gas. Each gas is the one written molecule, though some would condense or form dimers, as those of Al and Ga do strongly. Plane-wave PAW DFT, with no zero-point terms. Learned potentials proposed the structures, r²SCAN+rVV10 converged them, and any other method is a single point on those. RPBE has no dispersion term, so can put a state that dispersion binds, as it does a large adsorbed molecule, far too high. This sort of step hasn't been checked against measurements on surfaces. With two or more ligands on the atom, one search alone can miss a far lower form. "], "members": [{"member": "1", "note": "[surface] + PEt₃ → [Co with 1 PEt₃]. It starts from a rebuilt surface, 0.15 eV below the prepared one in r²SCAN+rVV10, in which the Co atom has moved 2.9 Å and has 4 Cl as neighbours. PEt₃ is triethylphosphine. HSE06-D3(BJ) and rev-vdW-DF2 are less sure here.", "r²SCAN+rVV10": -2.41, "HSE06-D3(BJ)": -2.51, "rev-vdW-DF2": -2.16, "RPBE": -1.2, "ωB97M-V": -2.48}, {"member": "2", "note": "[Co with 1 PEt₃] + PEt₃ → [Co with 2 PEt₃]. It starts from a rebuilt surface, 0.15 eV below the prepared one in r²SCAN+rVV10, in which the Co atom has moved 2.9 Å and has 4 Cl as neighbours. In r²SCAN+rVV10 another spin of the surface lies within 0.3 eV, which the other methods didn't calculate and may prefer. With 2 PEt₃, the Co atom has moved 3.9 Å from its place in the rebuilt surface, and is already partly removed. PEt₃ is triethylphosphine. HSE06-D3(BJ) and rev-vdW-DF2 are less sure here.", "r²SCAN+rVV10": -1.19, "HSE06-D3(BJ)": -1.19, "rev-vdW-DF2": -1.11, "ωB97M-V": -1.19}]}, {"quantity": "the energy for the atom to leave with its ligands, in eV", "methods_and_checks": ["A model of a step in thermal atomic layer etching. Materials and reagents are varied systematically, so this pair needn't be a known or workable etch. Each value is the energy of its equation's right side less the left, so a large positive one is a very unfavourable step. What isn't in square brackets is a gas. Each gas is the one written molecule, though some would condense or form dimers, as those of Al and Ga do strongly. Plane-wave PAW DFT, with no zero-point terms. Learned potentials proposed the structures, r²SCAN+rVV10 converged them, and any other method is a single point on those. RPBE has no dispersion term, so can put a state that dispersion binds, as it does a large adsorbed molecule, far too high. This sort of step hasn't been checked against measurements on surfaces. With two or more ligands on the atom, one search alone can miss a far lower form. "], "members": [{"member": "1", "note": "[Co with 1 PEt₃] → [vacancy] + CoCl₂(PEt₃). It starts from a rebuilt surface, 0.15 eV below the prepared one in r²SCAN+rVV10, in which the Co atom has moved 2.9 Å and has 4 Cl as neighbours. In r²SCAN+rVV10 another spin of CoCl₂(PEt₃) lies within 0.3 eV, which the other methods didn't calculate and may prefer. HSE06-D3(BJ) and rev-vdW-DF2 are less sure here.", "r²SCAN+rVV10": 2.3, "HSE06-D3(BJ)": 2.31, "rev-vdW-DF2": 2.04, "ωB97M-V": 2.37}, {"member": "2", "note": "[Co with 2 PEt₃] → [vacancy] + CoCl₂(PEt₃)₂. It starts from a rebuilt surface, 0.15 eV below the prepared one in r²SCAN+rVV10, in which the Co atom has moved 2.9 Å and has 4 Cl as neighbours. In r²SCAN+rVV10 another spin of the surface lies within 0.3 eV, which the other methods didn't calculate and may prefer. With 2 PEt₃, the Co atom has moved 3.9 Å from its place in the rebuilt surface, and is already partly removed. In r²SCAN+rVV10 another spin of CoCl₂(PEt₃)₂ lies within 0.3 eV, which the other methods didn't calculate and may prefer. HSE06-D3(BJ) and rev-vdW-DF2 are less sure here.", "r²SCAN+rVV10": 1.92, "HSE06-D3(BJ)": 2.03, "rev-vdW-DF2": 1.67, "RPBE": -0.2, "ωB97M-V": 2.16}]}, {"quantity": "the energy of the whole removal from this site, in eV", "methods_and_checks": ["A model of a step in thermal atomic layer etching. Materials and reagents are varied systematically, so this pair needn't be a known or workable etch. Each value is the energy of its equation's right side less the left, so a large positive one is a very unfavourable step. What isn't in square brackets is a gas. Each gas is the one written molecule, though some would condense or form dimers, as those of Al and Ga do strongly. Plane-wave PAW DFT, with no zero-point terms. Learned potentials proposed the structures, r²SCAN+rVV10 converged them, and any other method is a single point on those. RPBE has no dispersion term, so can put a state that dispersion binds, as it does a large adsorbed molecule, far too high. This sort of step hasn't been checked against measurements on surfaces. With two or more ligands on the atom, one search alone can miss a far lower form. "], "members": [{"member": "1", "note": "[surface] + PEt₃ → [vacancy] + CoCl₂(PEt₃). It starts from a rebuilt surface, 0.15 eV below the prepared one in r²SCAN+rVV10, in which the Co atom has moved 2.9 Å and has 4 Cl as neighbours. In r²SCAN+rVV10 another spin of CoCl₂(PEt₃) lies within 0.3 eV, which the other methods didn't calculate and may prefer. HSE06-D3(BJ) and rev-vdW-DF2 are less sure here.", "r²SCAN+rVV10": -0.11, "HSE06-D3(BJ)": -0.19, "rev-vdW-DF2": -0.12, "RPBE": -0.82, "ωB97M-V": -0.1}, {"member": "2", "note": "[surface] + 2 PEt₃ → [vacancy] + CoCl₂(PEt₃)₂. It starts from a rebuilt surface, 0.15 eV below the prepared one in r²SCAN+rVV10, in which the Co atom has moved 2.9 Å and has 4 Cl as neighbours. In r²SCAN+rVV10 another spin of CoCl₂(PEt₃)₂ lies within 0.3 eV, which the other methods didn't calculate and may prefer. HSE06-D3(BJ) and rev-vdW-DF2 are less sure here.", "r²SCAN+rVV10": -1.68, "HSE06-D3(BJ)": -1.67, "rev-vdW-DF2": -1.59, "RPBE": -1.66, "ωB97M-V": -1.5}], "agreement": {"margin": 0.03, "all methods but RPBE": {"on_each_member's_sign": {"agree": 2, "disagree": 0}, "on_each_pair's_order": {"agree": 1, "disagree": 0}}, "all methods": {"on_each_member's_sign": {"agree": 2, "disagree": 0}, "on_each_pair's_order": {"agree": 1, "disagree": 0}}, "HSE06-D3(BJ) against r²SCAN+rVV10": {"on_each_member's_sign": {"agree": 2, "disagree": 0}, "on_each_pair's_order": {"agree": 1, "disagree": 0}, "mean_difference": -0.035, "mean_absolute_difference_as_percent_of_the_mean_size": 5.0, "mean_absolute_difference_in_changes_between_members_as_percent_of_their_mean_size": 5.7}, "rev-vdW-DF2 against r²SCAN+rVV10": {"on_each_member's_sign": {"agree": 2, "disagree": 0}, "on_each_pair's_order": {"agree": 1, "disagree": 0}, "mean_difference": 0.04, "mean_absolute_difference_as_percent_of_the_mean_size": 5.6, "mean_absolute_difference_in_changes_between_members_as_percent_of_their_mean_size": 6.4}, "ωB97M-V against r²SCAN+rVV10": {"on_each_member's_sign": {"agree": 2, "disagree": 0}, "on_each_pair's_order": {"agree": 1, "disagree": 0}, "mean_difference": 0.095, "mean_absolute_difference_as_percent_of_the_mean_size": 10.6, "mean_absolute_difference_in_changes_between_members_as_percent_of_their_mean_size": 10.8}, "RPBE against r²SCAN+rVV10": {"on_each_member's_sign": {"agree": 2, "disagree": 0}, "on_each_pair's_order": {"agree": 1, "disagree": 0}, "mean_difference": -0.345, "mean_absolute_difference_as_percent_of_the_mean_size": 40.8, "mean_absolute_difference_in_changes_between_members_as_percent_of_their_mean_size": 46.5}}}, {"quantity": "the energy of the whole removal from the bulk crystal, in eV", "methods_and_checks": ["A model of a step in thermal atomic layer etching. Materials and reagents are varied systematically, so this pair needn't be a known or workable etch. Each value is the energy of its equation's right side less the left, so a large positive one is a very unfavourable step. What isn't in square brackets is a gas. Each gas is the one written molecule, though some would condense or form dimers, as those of Al and Ga do strongly. Plane-wave PAW DFT, with no zero-point terms. Learned potentials proposed the structures, r²SCAN+rVV10 converged them, and any other method is a single point on those. RPBE has no dispersion term, so can put a state that dispersion binds, as it does a large adsorbed molecule, far too high. This sort of step hasn't been checked against measurements on surfaces. With two or more ligands on the atom, one search alone can miss a far lower form. "], "members": [{"member": "1", "note": "[Co's share of the crystal] + PEt₃ → CoCl₂(PEt₃). In r²SCAN+rVV10 another spin of CoCl₂(PEt₃) lies within 0.3 eV, which the other methods didn't calculate and may prefer.", "r²SCAN+rVV10": 0.63, "HSE06-D3(BJ)": 0.78, "rev-vdW-DF2": 0.33, "RPBE": -0.42, "ωB97M-V": 0.94}, {"member": "2", "note": "[Co's share of the crystal] + 2 PEt₃ → CoCl₂(PEt₃)₂. In r²SCAN+rVV10 another spin of CoCl₂(PEt₃)₂ lies within 0.3 eV, which the other methods didn't calculate and may prefer.", "r²SCAN+rVV10": -0.93, "HSE06-D3(BJ)": -0.7, "rev-vdW-DF2": -1.15, "RPBE": -1.26, "ωB97M-V": -0.46}], "agreement": {"margin": 0.03, "all methods but RPBE": {"on_each_member's_sign": {"agree": 2, "disagree": 0}, "on_each_pair's_order": {"agree": 1, "disagree": 0}}, "all methods": {"on_each_member's_sign": {"agree": 1, "disagree": 1}, "on_each_pair's_order": {"agree": 1, "disagree": 0}}, "HSE06-D3(BJ) against r²SCAN+rVV10": {"on_each_member's_sign": {"agree": 2, "disagree": 0}, "on_each_pair's_order": {"agree": 1, "disagree": 0}, "mean_difference": 0.19, "mean_absolute_difference_as_percent_of_the_mean_size": 24.4, "mean_absolute_difference_in_changes_between_members_as_percent_of_their_mean_size": 5.1}, "rev-vdW-DF2 against r²SCAN+rVV10": {"on_each_member's_sign": {"agree": 2, "disagree": 0}, "on_each_pair's_order": {"agree": 1, "disagree": 0}, "mean_difference": -0.26, "mean_absolute_difference_as_percent_of_the_mean_size": 33.3, "mean_absolute_difference_in_changes_between_members_as_percent_of_their_mean_size": 5.1}, "ωB97M-V against r²SCAN+rVV10": {"on_each_member's_sign": {"agree": 2, "disagree": 0}, "on_each_pair's_order": {"agree": 1, "disagree": 0}, "mean_difference": 0.39, "mean_absolute_difference_as_percent_of_the_mean_size": 50.0, "mean_absolute_difference_in_changes_between_members_as_percent_of_their_mean_size": 10.3}, "RPBE against r²SCAN+rVV10": {"on_each_member's_sign": {"agree": 1, "disagree": 1}, "on_each_pair's_order": {"agree": 1, "disagree": 0}, "mean_difference": -0.69, "mean_absolute_difference_as_percent_of_the_mean_size": 88.5, "mean_absolute_difference_in_changes_between_members_as_percent_of_their_mean_size": 46.2}}}]}